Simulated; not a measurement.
{"series": "Whole layers on Nb(100)", "what_changes": "the metal", "about": "These values are gathered from the members' own records, and the series may have further members that aren't given here. A pair of members is compared in the methods that have both. The methods disagree on it if two put it in opposite orders, each by more than any stated margin, and it's otherwise too close to tell if one is within that margin. Signs are counted likewise. A percentage is null where the mean size is within the margin. Agreement between methods doesn't show that they're right.", "quantities": [{"quantity": "layer 1's energy per atom over the bulk metal, in eV", "methods_and_checks": ["Slab DFT in our DFT code, on pseudomorphic layers in the face's smallest cell, whose stacking r²SCAN+rVV10 chose and each method relaxed (VASP's values are single points). A negative first layer wets. This method missed our own mark against measurements. In r²SCAN+rVV10 the first layer's sign gave the observed growth in 29 of 35 pairs, and wrongly said 'wets' in 1 and 'does not wet' in 5, while guessing that metals alone are wetted gets 29. Most of the latter misses are cobalt's. Real growth needn't be in equilibrium, and no nitride or carbide was among those pairs. On twelve of their own faces, metals' layers, which should be zero, were within 0.04 eV of it (about 1% of their cohesive energies). The smallest cell can hold a layer that isn't stable. "], "members": [{"member": "Ag", "r²SCAN+rVV10": -0.36, "PBEsol": -0.44, "rev-vdW-DF2": -0.48, "RPBE": -0.51}, {"member": "Al", "r²SCAN+rVV10": -1.29, "PBEsol": -1.24, "rev-vdW-DF2": -1.24, "RPBE": -1.12}, {"member": "Au", "r²SCAN+rVV10": -1.0, "PBEsol": -1.03, "rev-vdW-DF2": -1.07, "RPBE": -1.1}, {"member": "Hf", "r²SCAN+rVV10": -0.54, "PBEsol": -0.59, "rev-vdW-DF2": -0.57, "RPBE": -0.49}, {"member": "Ir", "r²SCAN+rVV10": -1.02, "PBEsol": -0.93, "rev-vdW-DF2": -1.03, "RPBE": -1.09}, {"member": "Mg", "r²SCAN+rVV10": -0.77, "PBEsol": -0.78, "rev-vdW-DF2": -0.77, "RPBE": -0.64}, {"member": "Mo", "r²SCAN+rVV10": 0.42, "PBEsol": 0.44, "rev-vdW-DF2": 0.41, "RPBE": 0.37}, {"member": "Os", "r²SCAN+rVV10": -0.02, "PBEsol": 0.03, "rev-vdW-DF2": -0.07, "RPBE": -0.11}, {"member": "Pb", "note": "Its own record lists doubts.", "r²SCAN+rVV10": -1.13, "PBEsol": -1.05, "rev-vdW-DF2": -0.98, "RPBE": -0.9}, {"member": "Pd", "note": "Its own record lists doubts.", "r²SCAN+rVV10": -1.16, "PBEsol": -1.18, "rev-vdW-DF2": -1.22, "RPBE": -1.27}, {"member": "Pt", "note": "Its own record lists doubts.", "r²SCAN+rVV10": -1.56, "PBEsol": -1.48, "rev-vdW-DF2": -1.56, "RPBE": -1.61}, {"member": "Re", "r²SCAN+rVV10": 0.5, "PBEsol": 0.49, "rev-vdW-DF2": 0.41, "RPBE": 0.4}, {"member": "Rh", "r²SCAN+rVV10": -1.25, "PBEsol": -1.16, "rev-vdW-DF2": -1.21, "RPBE": -1.29}, {"member": "Ru", "r²SCAN+rVV10": -0.55, "PBEsol": -0.47, "rev-vdW-DF2": -0.53, "RPBE": -0.61}, {"member": "Ti", "r²SCAN+rVV10": -0.49, "PBEsol": -0.53, "rev-vdW-DF2": -0.5, "RPBE": -0.44}, {"member": "V", "note": "Its own record lists doubts.", "r²SCAN+rVV10": 0.06, "PBEsol": 0.17, "rev-vdW-DF2": 0.17, "RPBE": 0.15}, {"member": "W", "r²SCAN+rVV10": 0.99, "PBEsol": 0.88, "rev-vdW-DF2": 0.82, "RPBE": 0.84}, {"member": "Zn", "r²SCAN+rVV10": -0.73, "PBEsol": -0.76, "rev-vdW-DF2": -0.8, "RPBE": -0.75}, {"member": "Zr", "r²SCAN+rVV10": -0.69, "PBEsol": -0.71, "rev-vdW-DF2": -0.67, "RPBE": -0.6}], "agreement": {"margin": 0.04, "all methods": {"on_each_member's_sign": {"agree": 18, "disagree": 0, "too_close_to_tell": 1}, "on_each_pair's_order": {"agree": 151, "disagree": 7, "too_close_to_tell": 13}}, "PBEsol against r²SCAN+rVV10": {"on_each_member's_sign": {"agree": 18, "disagree": 0, "too_close_to_tell": 1}, "on_each_pair's_order": {"agree": 161, "disagree": 1, "too_close_to_tell": 9}, "mean_difference": 0.0132, "mean_absolute_difference_as_percent_of_the_mean_size": 7.2, "mean_absolute_difference_in_changes_between_members_as_percent_of_their_mean_size": 9.6}, "rev-vdW-DF2 against r²SCAN+rVV10": {"on_each_member's_sign": {"agree": 18, "disagree": 0, "too_close_to_tell": 1}, "on_each_pair's_order": {"agree": 158, "disagree": 2, "too_close_to_tell": 11}, "mean_difference": -0.0158, "mean_absolute_difference_as_percent_of_the_mean_size": 7.4, "mean_absolute_difference_in_changes_between_members_as_percent_of_their_mean_size": 11.0}, "RPBE against r²SCAN+rVV10": {"on_each_member's_sign": {"agree": 18, "disagree": 0, "too_close_to_tell": 1}, "on_each_pair's_order": {"agree": 153, "disagree": 4, "too_close_to_tell": 14}, "mean_difference": -0.00947, "mean_absolute_difference_as_percent_of_the_mean_size": 12.4, "mean_absolute_difference_in_changes_between_members_as_percent_of_their_mean_size": 16.1}}}, {"quantity": "layer 2's energy per atom over the bulk metal, in eV", "methods_and_checks": ["Slab DFT in our DFT code, on pseudomorphic layers in the face's smallest cell, whose stacking r²SCAN+rVV10 chose and each method relaxed (VASP's values are single points). A negative first layer wets. This method missed our own mark against measurements. In r²SCAN+rVV10 the first layer's sign gave the observed growth in 29 of 35 pairs, and wrongly said 'wets' in 1 and 'does not wet' in 5, while guessing that metals alone are wetted gets 29. Most of the latter misses are cobalt's. Real growth needn't be in equilibrium, and no nitride or carbide was among those pairs. On twelve of their own faces, metals' layers, which should be zero, were within 0.04 eV of it (about 1% of their cohesive energies). The smallest cell can hold a layer that isn't stable. "], "members": [{"member": "Ag", "r²SCAN+rVV10": -0.15, "PBEsol": -0.14, "rev-vdW-DF2": -0.12, "RPBE": -0.11}, {"member": "Al", "r²SCAN+rVV10": 0.27, "PBEsol": 0.23, "rev-vdW-DF2": 0.19, "RPBE": 0.22}, {"member": "Au", "r²SCAN+rVV10": -0.22, "PBEsol": -0.19, "rev-vdW-DF2": -0.17, "RPBE": -0.19}, {"member": "Hf", "r²SCAN+rVV10": 0.25, "PBEsol": 0.23, "rev-vdW-DF2": 0.22, "RPBE": 0.24}, {"member": "Ir", "r²SCAN+rVV10": 1.05, "PBEsol": 1.0, "rev-vdW-DF2": 0.98, "RPBE": 0.92}, {"member": "Mg", "r²SCAN+rVV10": 0.01, "PBEsol": 0.04, "rev-vdW-DF2": 0.03, "RPBE": 0.04}, {"member": "Mo", "r²SCAN+rVV10": 0.13, "PBEsol": 0.07, "rev-vdW-DF2": 0.07, "RPBE": 0.1}, {"member": "Os", "r²SCAN+rVV10": 1.08, "PBEsol": 1.04, "rev-vdW-DF2": 1.02, "RPBE": 0.96}, {"member": "Pb", "note": "Its own record lists doubts.", "r²SCAN+rVV10": -0.03, "PBEsol": 0.06, "rev-vdW-DF2": 0.05, "RPBE": 0.08}, {"member": "Pd", "note": "Its own record lists doubts.", "r²SCAN+rVV10": -0.21, "PBEsol": -0.18, "rev-vdW-DF2": -0.19, "RPBE": -0.22}, {"member": "Pt", "note": "Its own record lists doubts.", "r²SCAN+rVV10": -0.01, "PBEsol": 0.03, "rev-vdW-DF2": 0.01, "RPBE": -0.05}, {"member": "Re", "r²SCAN+rVV10": 0.33, "PBEsol": 0.33, "rev-vdW-DF2": 0.33, "RPBE": 0.32}, {"member": "Rh", "r²SCAN+rVV10": 0.7, "PBEsol": 0.69, "rev-vdW-DF2": 0.65, "RPBE": 0.6}, {"member": "Ru", "r²SCAN+rVV10": 0.95, "PBEsol": 0.92, "rev-vdW-DF2": 0.89, "RPBE": 0.85}, {"member": "Ti", "r²SCAN+rVV10": 0.22, "PBEsol": 0.19, "rev-vdW-DF2": 0.18, "RPBE": 0.2}, {"member": "V", "note": "Its own record lists doubts.", "r²SCAN+rVV10": 0.06, "PBEsol": 0.22, "rev-vdW-DF2": 0.2, "RPBE": 0.16}, {"member": "W", "r²SCAN+rVV10": 0.14, "PBEsol": 0.09, "rev-vdW-DF2": 0.08, "RPBE": 0.11}, {"member": "Zn", "r²SCAN+rVV10": -0.02, "PBEsol": -0.02, "rev-vdW-DF2": -0.04, "RPBE": -0.03}, {"member": "Zr", "r²SCAN+rVV10": 0.22, "PBEsol": 0.2, "rev-vdW-DF2": 0.2, "RPBE": 0.22}], "agreement": {"margin": 0.04, "all methods": {"on_each_member's_sign": {"agree": 15, "disagree": 0, "too_close_to_tell": 4}, "on_each_pair's_order": {"agree": 145, "disagree": 2, "too_close_to_tell": 24}}, "PBEsol against r²SCAN+rVV10": {"on_each_member's_sign": {"agree": 15, "disagree": 0, "too_close_to_tell": 4}, "on_each_pair's_order": {"agree": 145, "disagree": 2, "too_close_to_tell": 24}, "mean_difference": 0.00211, "mean_absolute_difference_as_percent_of_the_mean_size": 12.2, "mean_absolute_difference_in_changes_between_members_as_percent_of_their_mean_size": 13.0}, "rev-vdW-DF2 against r²SCAN+rVV10": {"on_each_member's_sign": {"agree": 15, "disagree": 0, "too_close_to_tell": 4}, "on_each_pair's_order": {"agree": 147, "disagree": 2, "too_close_to_tell": 22}, "mean_difference": -0.01, "mean_absolute_difference_as_percent_of_the_mean_size": 15.0, "mean_absolute_difference_in_changes_between_members_as_percent_of_their_mean_size": 14.6}, "RPBE against r²SCAN+rVV10": {"on_each_member's_sign": {"agree": 15, "disagree": 0, "too_close_to_tell": 4}, "on_each_pair's_order": {"agree": 151, "disagree": 2, "too_close_to_tell": 18}, "mean_difference": -0.0184, "mean_absolute_difference_as_percent_of_the_mean_size": 16.0, "mean_absolute_difference_in_changes_between_members_as_percent_of_their_mean_size": 16.8}}}, {"quantity": "the first layer buried under the substrate's top one, over lying on it, in eV per atom", "methods_and_checks": ["Slab DFT in our DFT code, on pseudomorphic layers in the face's smallest cell, whose stacking r²SCAN+rVV10 chose and each method relaxed (VASP's values are single points). A negative first layer wets. This method missed our own mark against measurements. In r²SCAN+rVV10 the first layer's sign gave the observed growth in 29 of 35 pairs, and wrongly said 'wets' in 1 and 'does not wet' in 5, while guessing that metals alone are wetted gets 29. Most of the latter misses are cobalt's. Real growth needn't be in equilibrium, and no nitride or carbide was among those pairs. On twelve of their own faces, metals' layers, which should be zero, were within 0.04 eV of it (about 1% of their cohesive energies). The smallest cell can hold a layer that isn't stable. "], "members": [{"member": "Ag", "r²SCAN+rVV10": 1.82, "PBEsol": 1.87, "rev-vdW-DF2": 1.92, "RPBE": 2.02}, {"member": "Al", "r²SCAN+rVV10": 1.21, "PBEsol": 1.24, "rev-vdW-DF2": 1.21, "RPBE": 1.08}, {"member": "Au", "r²SCAN+rVV10": 1.39, "PBEsol": 1.47, "rev-vdW-DF2": 1.53, "RPBE": 1.63}, {"member": "Hf", "r²SCAN+rVV10": 0.89, "PBEsol": 0.92, "rev-vdW-DF2": 0.88, "RPBE": 0.85}, {"member": "Ir", "r²SCAN+rVV10": 0.3, "PBEsol": 0.27, "rev-vdW-DF2": 0.32, "RPBE": 0.38}, {"member": "Mg", "r²SCAN+rVV10": 2.18, "PBEsol": 2.34, "rev-vdW-DF2": 2.26, "RPBE": 2.08}, {"member": "Mo", "r²SCAN+rVV10": -0.58, "PBEsol": -0.58, "rev-vdW-DF2": -0.55, "RPBE": -0.51}, {"member": "Os", "r²SCAN+rVV10": -0.22, "PBEsol": -0.2, "rev-vdW-DF2": -0.14, "RPBE": -0.09}, {"member": "Pb", "note": "Its own record lists doubts.", "r²SCAN+rVV10": 2.39, "PBEsol": 2.4, "rev-vdW-DF2": 2.45, "RPBE": 2.47}, {"member": "Pd", "note": "Its own record lists doubts.", "r²SCAN+rVV10": 1.3, "PBEsol": 1.32, "rev-vdW-DF2": 1.35, "RPBE": 1.46}, {"member": "Pt", "note": "Its own record lists doubts.", "r²SCAN+rVV10": 0.85, "PBEsol": 0.82, "rev-vdW-DF2": 0.87, "RPBE": 0.94}, {"member": "Re", "r²SCAN+rVV10": -0.9, "PBEsol": -0.8, "rev-vdW-DF2": -0.74, "RPBE": -0.72}, {"member": "Rh", "r²SCAN+rVV10": 0.84, "PBEsol": 0.77, "rev-vdW-DF2": 0.79, "RPBE": 0.88}, {"member": "Ru", "r²SCAN+rVV10": 0.28, "PBEsol": 0.27, "rev-vdW-DF2": 0.3, "RPBE": 0.37}, {"member": "Ti", "r²SCAN+rVV10": 0.63, "PBEsol": 0.63, "rev-vdW-DF2": 0.58, "RPBE": 0.59}, {"member": "V", "note": "Its own record lists doubts.", "r²SCAN+rVV10": 0.01, "PBEsol": -0.09, "rev-vdW-DF2": -0.1, "RPBE": -0.07}, {"member": "W", "r²SCAN+rVV10": -0.96, "PBEsol": -0.87, "rev-vdW-DF2": -0.83, "RPBE": -0.82}, {"member": "Zn", "r²SCAN+rVV10": 1.11, "PBEsol": 1.2, "rev-vdW-DF2": 1.25, "RPBE": 1.27}, {"member": "Zr", "r²SCAN+rVV10": 1.19, "PBEsol": 1.15, "rev-vdW-DF2": 1.09, "RPBE": 1.06}], "agreement": {"margin": 0.04, "all methods": {"on_each_member's_sign": {"agree": 18, "disagree": 0, "too_close_to_tell": 1}, "on_each_pair's_order": {"agree": 163, "disagree": 3, "too_close_to_tell": 5}}, "PBEsol against r²SCAN+rVV10": {"on_each_member's_sign": {"agree": 18, "disagree": 0, "too_close_to_tell": 1}, "on_each_pair's_order": {"agree": 165, "disagree": 1, "too_close_to_tell": 5}, "mean_difference": 0.0211, "mean_absolute_difference_as_percent_of_the_mean_size": 5.0, "mean_absolute_difference_in_changes_between_members_as_percent_of_their_mean_size": 6.6}, "rev-vdW-DF2 against r²SCAN+rVV10": {"on_each_member's_sign": {"agree": 18, "disagree": 0, "too_close_to_tell": 1}, "on_each_pair's_order": {"agree": 164, "disagree": 1, "too_close_to_tell": 6}, "mean_difference": 0.0374, "mean_absolute_difference_as_percent_of_the_mean_size": 7.1, "mean_absolute_difference_in_changes_between_members_as_percent_of_their_mean_size": 8.3}, "RPBE against r²SCAN+rVV10": {"on_each_member's_sign": {"agree": 18, "disagree": 0, "too_close_to_tell": 1}, "on_each_pair's_order": {"agree": 163, "disagree": 2, "too_close_to_tell": 6}, "mean_difference": 0.06, "mean_absolute_difference_as_percent_of_the_mean_size": 11.4, "mean_absolute_difference_in_changes_between_members_as_percent_of_their_mean_size": 12.0}}}]}